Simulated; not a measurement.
{"series": "Ordered monolayers: R = octadecyl; bare Ti(0001); 5.39 molecules per nm²", "what_changes": "the head", "about": "These values are gathered from the members' own records, and the series may have further members that aren't given here. A pair of members is compared in the methods that have both. The methods disagree on it if two put it in opposite orders, each by more than any stated margin, and it's otherwise too close to tell if one is within that margin. Signs are counted likewise. A percentage is null where the mean size is within the margin. Agreement between methods doesn't show that they're right.", "quantities": [{"quantity": "the energy of the equation, per molecule, in eV", "methods_and_checks": ["Plane-wave PAW DFT in VASP 6.6.1, at 0 K with no vibrations. rev-vdW-DF2 relaxed the structures, and r²SCAN+rVV10, optB88-vdW and BEEF-vdW are single points on those. These calculations missed our marks against measured monolayers, as their changes of work function are off by 69 to 87%, mostly too negative, and their energies are unchecked. A second, harder search of 55 random layers found a packing over 0.1 eV lower for 3 of them, by up to 0.3 eV (16%). It moved their changes of work function, which depend strongly on the packing, by about 0.14 eV (12%) on average, and by up to 1.6 eV."], "members": [{"member": "R–COOH → RCOO* + ½ H₂", "note": "A carboxylate has bent over, and binds through its carbon too, with two single C–O bonds. Its dipole is unlike the upright form's. A run with spin in rev-vdW-DF2, on the relaxations' k-points, kept 2.9 μB a cell, which the values leave out.", "rev-vdW-DF2": -5.99, "r²SCAN+rVV10": -6.53, "optB88-vdW": -6.75, "BEEF-vdW": -4.76}, {"member": "R–NH₂ → RNH₂*", "note": "A run with spin in rev-vdW-DF2, on the relaxations' k-points, kept 2.7 μB a cell, which the values leave out. ", "rev-vdW-DF2": -2.45, "r²SCAN+rVV10": -2.56, "optB88-vdW": -3.09, "BEEF-vdW": -1.92}, {"member": "R–SH → RS* + ½ H₂", "note": "A run with spin in rev-vdW-DF2, on the relaxations' k-points, kept 3.1 μB a cell, which the values leave out.", "rev-vdW-DF2": -4.25, "r²SCAN+rVV10": -4.53, "optB88-vdW": -4.89, "BEEF-vdW": -3.32}], "agreement": {"margin": 0.1, "all methods": {"on_each_member's_sign": {"agree": 3, "disagree": 0}, "on_each_pair's_order": {"agree": 3, "disagree": 0}}, "r²SCAN+rVV10 against rev-vdW-DF2": {"on_each_member's_sign": {"agree": 3, "disagree": 0}, "on_each_pair's_order": {"agree": 3, "disagree": 0}, "mean_difference": -0.31, "mean_absolute_difference_as_percent_of_the_mean_size": 7.3, "mean_absolute_difference_in_changes_between_members_as_percent_of_their_mean_size": 12.1}, "optB88-vdW against rev-vdW-DF2": {"on_each_member's_sign": {"agree": 3, "disagree": 0}, "on_each_pair's_order": {"agree": 3, "disagree": 0}, "mean_difference": -0.68, "mean_absolute_difference_as_percent_of_the_mean_size": 16.1, "mean_absolute_difference_in_changes_between_members_as_percent_of_their_mean_size": 3.4}, "BEEF-vdW against rev-vdW-DF2": {"on_each_member's_sign": {"agree": 3, "disagree": 0}, "on_each_pair's_order": {"agree": 3, "disagree": 0}, "mean_difference": 0.897, "mean_absolute_difference_as_percent_of_the_mean_size": 21.2, "mean_absolute_difference_in_changes_between_members_as_percent_of_their_mean_size": 19.8}}}, {"quantity": "the change of work function, in eV", "methods_and_checks": ["Plane-wave PAW DFT in VASP 6.6.1, at 0 K with no vibrations. rev-vdW-DF2 relaxed the structures, and r²SCAN+rVV10, optB88-vdW and BEEF-vdW are single points on those. These calculations missed our marks against measured monolayers, as their changes of work function are off by 69 to 87%, mostly too negative, and their energies are unchecked. A second, harder search of 55 random layers found a packing over 0.1 eV lower for 3 of them, by up to 0.3 eV (16%). It moved their changes of work function, which depend strongly on the packing, by about 0.14 eV (12%) on average, and by up to 1.6 eV."], "members": [{"member": "R–COOH → RCOO* + ½ H₂", "note": "A carboxylate has bent over, and binds through its carbon too, with two single C–O bonds. Its dipole is unlike the upright form's. A run with spin in rev-vdW-DF2, on the relaxations' k-points, kept 2.9 μB a cell, which the values leave out.", "rev-vdW-DF2": -1.41, "r²SCAN+rVV10": -1.67, "optB88-vdW": -1.34, "BEEF-vdW": -1.25}, {"member": "R–NH₂ → RNH₂*", "note": "A run with spin in rev-vdW-DF2, on the relaxations' k-points, kept 2.7 μB a cell, which the values leave out. ", "rev-vdW-DF2": -2.87, "r²SCAN+rVV10": -3.13, "optB88-vdW": -2.89, "BEEF-vdW": -2.76}, {"member": "R–SH → RS* + ½ H₂", "note": "A run with spin in rev-vdW-DF2, on the relaxations' k-points, kept 3.1 μB a cell, which the values leave out.", "rev-vdW-DF2": -2.14, "r²SCAN+rVV10": -2.38, "optB88-vdW": -2.09, "BEEF-vdW": -2.02}], "agreement": {"margin": 0.3, "all methods": {"on_each_member's_sign": {"agree": 3, "disagree": 0}, "on_each_pair's_order": {"agree": 3, "disagree": 0}}, "r²SCAN+rVV10 against rev-vdW-DF2": {"on_each_member's_sign": {"agree": 3, "disagree": 0}, "on_each_pair's_order": {"agree": 3, "disagree": 0}, "mean_difference": -0.253, "mean_absolute_difference_as_percent_of_the_mean_size": 11.8, "mean_absolute_difference_in_changes_between_members_as_percent_of_their_mean_size": 1.4}, "optB88-vdW against rev-vdW-DF2": {"on_each_member's_sign": {"agree": 3, "disagree": 0}, "on_each_pair's_order": {"agree": 3, "disagree": 0}, "mean_difference": 0.0333, "mean_absolute_difference_as_percent_of_the_mean_size": 2.2, "mean_absolute_difference_in_changes_between_members_as_percent_of_their_mean_size": 6.2}, "BEEF-vdW against rev-vdW-DF2": {"on_each_member's_sign": {"agree": 3, "disagree": 0}, "on_each_pair's_order": {"agree": 3, "disagree": 0}, "mean_difference": 0.13, "mean_absolute_difference_as_percent_of_the_mean_size": 6.1, "mean_absolute_difference_in_changes_between_members_as_percent_of_their_mean_size": 3.4}}}]}